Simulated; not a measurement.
{"series": "The ideal strength of zinc-blende InAs in shear on (1 1 1) along [1 1 -2], by pressure", "what_changes": "the hydrostatic pressure", "about": "These values are gathered from the members' own records, and the series may have further members that aren't given here. A pair of members is compared in the methods that have both. The methods disagree on it if two put it in opposite orders, each by more than any stated margin, and it's otherwise too close to tell if one is within that margin. Signs are counted likewise. A percentage is null where the mean size is within the margin. Agreement between methods doesn't show that they're right.", "quantities": [{"quantity": "the peak stress, in GPa", "methods_and_checks": [{"for": ["-2 GPa", "4 GPa", "8 GPa"], "about": "The ideal strength is the first peak of the true stress against the engineering strain, along a path that keeps the cell's periodicity and the symmetry that the load leaves. It is an upper bound for a crystal with no defects, and real ones usually fail far below it. Each functional followed its own path in VASP 6.6.1 (a patched build), but any value of HSE06's is an estimate from a single point. Values of this sort haven't been checked against measurements."}, {"for": ["0 GPa"], "about": "The ideal strength is the first peak of the true stress against the engineering strain, along a path that keeps the cell's periodicity and the symmetry that the load leaves. It is an upper bound for a crystal with no defects, and real ones usually fail far below it. Each functional followed its own path in VASP 6.6.1 (a patched build), but any value of HSE06's is an estimate from a single point. On the cases calculated so far, the main method missed its check against published measurements, most of them taken from abstracts or at second hand: a crystal's lowest limit in shear differed from the stress at an indenter's first pop-in by 38% (1.9 GPa) at the median of 22 crystals, and was the higher in 12, and the order was right in 83% of the pairs whose measurements differ by over 30%."}], "members": [{"member": "-2 GPa", "r2SCAN": 4.2, "PBEsol": 3.49, "RPBE": 3.75, "HSE06": 4.83}, {"member": "0 GPa", "r2SCAN": 3.81, "PBEsol": 3.14, "RPBE": 3.4, "HSE06": 4.3}, {"member": "4 GPa", "r2SCAN": 3.07, "PBEsol": 2.49, "RPBE": 2.73, "HSE06": 3.43}, {"member": "8 GPa", "r2SCAN": 2.39, "PBEsol": 1.9, "RPBE": 2.11, "HSE06": 2.8}], "agreement": {"margin": 0.2, "all methods": {"on_each_member's_sign": {"agree": 4, "disagree": 0}, "on_each_pair's_order": {"agree": 6, "disagree": 0}}, "PBEsol against r2SCAN": {"on_each_member's_sign": {"agree": 4, "disagree": 0}, "on_each_pair's_order": {"agree": 6, "disagree": 0}, "mean_difference": -0.612, "mean_absolute_difference_as_percent_of_the_mean_size": 18.2, "mean_absolute_difference_in_changes_between_members_as_percent_of_their_mean_size": 12.2}, "RPBE against r2SCAN": {"on_each_member's_sign": {"agree": 4, "disagree": 0}, "on_each_pair's_order": {"agree": 6, "disagree": 0}, "mean_difference": -0.37, "mean_absolute_difference_as_percent_of_the_mean_size": 11.0, "mean_absolute_difference_in_changes_between_members_as_percent_of_their_mean_size": 9.4}, "HSE06 against r2SCAN": {"on_each_member's_sign": {"agree": 4, "disagree": 0}, "on_each_pair's_order": {"agree": 6, "disagree": 0}, "mean_difference": 0.472, "mean_absolute_difference_as_percent_of_the_mean_size": 14.0, "mean_absolute_difference_in_changes_between_members_as_percent_of_their_mean_size": 14.4}}}, {"quantity": "the strain at the peak, in per cent", "methods_and_checks": [{"for": ["-2 GPa", "4 GPa", "8 GPa"], "about": "The ideal strength is the first peak of the true stress against the engineering strain, along a path that keeps the cell's periodicity and the symmetry that the load leaves. It is an upper bound for a crystal with no defects, and real ones usually fail far below it. Each functional followed its own path in VASP 6.6.1 (a patched build), but any value of HSE06's is an estimate from a single point. Values of this sort haven't been checked against measurements."}, {"for": ["0 GPa"], "about": "The ideal strength is the first peak of the true stress against the engineering strain, along a path that keeps the cell's periodicity and the symmetry that the load leaves. It is an upper bound for a crystal with no defects, and real ones usually fail far below it. Each functional followed its own path in VASP 6.6.1 (a patched build), but any value of HSE06's is an estimate from a single point. On the cases calculated so far, the main method missed its check against published measurements, most of them taken from abstracts or at second hand: a crystal's lowest limit in shear differed from the stress at an indenter's first pop-in by 38% (1.9 GPa) at the median of 22 crystals, and was the higher in 12, and the order was right in 83% of the pairs whose measurements differ by over 30%."}], "members": [{"member": "-2 GPa", "r2SCAN": 38.5, "PBEsol": 35.0, "RPBE": 42.0}, {"member": "0 GPa", "r2SCAN": 35.0, "PBEsol": 31.5, "RPBE": 35.0}, {"member": "4 GPa", "r2SCAN": 31.5, "PBEsol": 24.5, "RPBE": 31.5}, {"member": "8 GPa", "r2SCAN": 26.2, "PBEsol": 21.0, "RPBE": 24.5}], "agreement": {"margin": 2.0, "all methods": {"on_each_member's_sign": {"agree": 4, "disagree": 0}, "on_each_pair's_order": {"agree": 6, "disagree": 0}}, "PBEsol against r2SCAN": {"on_each_member's_sign": {"agree": 4, "disagree": 0}, "on_each_pair's_order": {"agree": 6, "disagree": 0}, "mean_difference": -4.8, "mean_absolute_difference_as_percent_of_the_mean_size": 14.6, "mean_absolute_difference_in_changes_between_members_as_percent_of_their_mean_size": 30.2}, "RPBE against r2SCAN": {"on_each_member's_sign": {"agree": 4, "disagree": 0}, "on_each_pair's_order": {"agree": 6, "disagree": 0}, "mean_difference": 0.45, "mean_absolute_difference_as_percent_of_the_mean_size": 4.0, "mean_absolute_difference_in_changes_between_members_as_percent_of_their_mean_size": 38.6}}}]}